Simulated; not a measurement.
{"series": "Reactions with SiH4 in the gas: exchange of ligands, by its Si–H, at a precursor's C2H5", "what_changes": "the precursor, which may be a fragment of one or the product of its earlier exchanges, and may never have been made", "about": "These values are gathered from the members' own records, and the series may have further members that aren't given here. A pair of members is compared in the methods that have both. The methods disagree on it if two put it in opposite orders, each by more than any stated margin, and it's otherwise too close to tell if one is within that margin. Signs are counted likewise. A percentage is null where the mean size is within the margin. Agreement between methods doesn't show that they're right.", "quantities": [{"quantity": "the reaction's enthalpy at 298 K, in kJ/mol", "methods_and_checks": ["Single points in def2-TZVPD in PySCF, on ωB97X-D3(BJ) structures (or in a few cases ωB97X-V's) that the learned potential OrbMol-v2 proposed, with harmonic thermal terms. Each is one reaction of free molecules in the gas, which was listed by rule, and the pair may react faster in another way. Against measurements on small molecules, ωB97M-V missed three of our five marks. Its reaction enthalpies are off by 7 kJ/mol on average (8%) in 27 cases with no transition metal, which passed, and by 20 (24%) in 14 with one, which missed. Its 16 rates of abstraction are off threefold on average, which passed. Its 12 other rates are off twentyfold, and their changes between like cases by 106%, which missed. The worst are its only two of transition metals: Ti(NMe2)4 with NH3 is ten million times too slow, for no known reason, and Fe(CO)4 with H2, which changes spin, 20,000 times too fast. Its 20 activation energies are off by 7 kJ/mol (42%), which missed. In that order CCSD(T), which lacks that Ti case, is off by 6%, 16%, elevenfold, eightfold and 21%. Four more cases have no calculated rate. Nearly all the rates are of silanes and germanes, and none is of Mo, W, Ru, Rh or Ir, nor of an exchange between centres, a silylation, an addition to an oxo or a transfer of O."], "members": [{"member": "AlH(C2H5)2 + SiH4 → AlH2(C2H5) + SiH3CH2CH3", "ωB97M-V": -3.3, "PW6B95-D3(BJ)": -2.5, "PBE0-D3(BJ)": -3.6, "r²SCAN-D4": -1.9}, {"member": "AlH2(C2H5) + SiH4 → AlH3 + SiH3CH2CH3", "ωB97M-V": -3.4, "PW6B95-D3(BJ)": -2.2, "PBE0-D3(BJ)": -3.3, "r²SCAN-D4": -1.6}, {"member": "GaH(C2H5)2 + SiH4 → GaH2(C2H5) + SiH3CH2CH3", "ωB97M-V": -12.7, "PW6B95-D3(BJ)": -11.5, "PBE0-D3(BJ)": -12.8, "r²SCAN-D4": -11.6}, {"member": "GaH2(C2H5) + SiH4 → GaH3 + SiH3CH2CH3", "ωB97M-V": -12.1, "PW6B95-D3(BJ)": -10.2, "PBE0-D3(BJ)": -11.7, "r²SCAN-D4": -10.6}, {"member": "ZnH(C2H5) + SiH4 → ZnH2 + SiH3CH2CH3", "ωB97M-V": -23.2, "PW6B95-D3(BJ)": -19.5, "PBE0-D3(BJ)": -21.5, "r²SCAN-D4": -20.1}], "agreement": {"margin": 4.0, "all methods": {"on_each_member's_sign": {"agree": 3, "disagree": 0, "too_close_to_tell": 2}, "on_each_pair's_order": {"agree": 8, "disagree": 0, "too_close_to_tell": 2}}, "PW6B95-D3(BJ) against ωB97M-V": {"on_each_member's_sign": {"agree": 3, "disagree": 0, "too_close_to_tell": 2}, "on_each_pair's_order": {"agree": 8, "disagree": 0, "too_close_to_tell": 2}, "mean_difference": 1.76, "mean_absolute_difference_as_percent_of_the_mean_size": 16.1, "mean_absolute_difference_in_changes_between_members_as_percent_of_their_mean_size": 13.2}, "PBE0-D3(BJ) against ωB97M-V": {"on_each_member's_sign": {"agree": 3, "disagree": 0, "too_close_to_tell": 2}, "on_each_pair's_order": {"agree": 8, "disagree": 0, "too_close_to_tell": 2}, "mean_difference": 0.36, "mean_absolute_difference_as_percent_of_the_mean_size": 4.8, "mean_absolute_difference_in_changes_between_members_as_percent_of_their_mean_size": 9.2}, "r²SCAN-D4 against ωB97M-V": {"on_each_member's_sign": {"agree": 3, "disagree": 0, "too_close_to_tell": 2}, "on_each_pair's_order": {"agree": 8, "disagree": 0, "too_close_to_tell": 2}, "mean_difference": 1.78, "mean_absolute_difference_as_percent_of_the_mean_size": 16.3, "mean_absolute_difference_in_changes_between_members_as_percent_of_their_mean_size": 9.0}}}, {"quantity": "the enthalpy of the fastest path's highest saddle over the free reactants at 298 K, in kJ/mol", "methods_and_checks": ["Single points in def2-TZVPD in PySCF, on ωB97X-D3(BJ) structures (or in a few cases ωB97X-V's) that the learned potential OrbMol-v2 proposed, with harmonic thermal terms. Each is one reaction of free molecules in the gas, which was listed by rule, and the pair may react faster in another way. Against measurements on small molecules, ωB97M-V missed three of our five marks. Its reaction enthalpies are off by 7 kJ/mol on average (8%) in 27 cases with no transition metal, which passed, and by 20 (24%) in 14 with one, which missed. Its 16 rates of abstraction are off threefold on average, which passed. Its 12 other rates are off twentyfold, and their changes between like cases by 106%, which missed. The worst are its only two of transition metals: Ti(NMe2)4 with NH3 is ten million times too slow, for no known reason, and Fe(CO)4 with H2, which changes spin, 20,000 times too fast. Its 20 activation energies are off by 7 kJ/mol (42%), which missed. In that order CCSD(T), which lacks that Ti case, is off by 6%, 16%, elevenfold, eightfold and 21%. Four more cases have no calculated rate. Nearly all the rates are of silanes and germanes, and none is of Mo, W, Ru, Rh or Ir, nor of an exchange between centres, a silylation, an addition to an oxo or a transfer of O."], "members": [{"member": "AlH(C2H5)2 + SiH4 → AlH2(C2H5) + SiH3CH2CH3", "ωB97M-V": 85.1, "PW6B95-D3(BJ)": 72.9, "PBE0-D3(BJ)": 69.1, "r²SCAN-D4": 70.3}, {"member": "AlH2(C2H5) + SiH4 → AlH3 + SiH3CH2CH3", "ωB97M-V": 86.3, "PW6B95-D3(BJ)": 75.0, "PBE0-D3(BJ)": 69.5, "r²SCAN-D4": 70.1}, {"member": "GaH(C2H5)2 + SiH4 → GaH2(C2H5) + SiH3CH2CH3", "ωB97M-V": 108.4, "PW6B95-D3(BJ)": 98.6, "PBE0-D3(BJ)": 94.0, "r²SCAN-D4": 92.8}, {"member": "GaH2(C2H5) + SiH4 → GaH3 + SiH3CH2CH3", "ωB97M-V": 110.6, "PW6B95-D3(BJ)": 102.8, "PBE0-D3(BJ)": 95.3, "r²SCAN-D4": 93.2}, {"member": "ZnH(C2H5) + SiH4 → ZnH2 + SiH3CH2CH3", "ωB97M-V": 129.1, "PW6B95-D3(BJ)": 120.8, "PBE0-D3(BJ)": 116.1, "r²SCAN-D4": 112.8}], "agreement": {"margin": 4.0, "all methods": {"on_each_member's_sign": {"agree": 5, "disagree": 0}, "on_each_pair's_order": {"agree": 8, "disagree": 0, "too_close_to_tell": 2}}, "PW6B95-D3(BJ) against ωB97M-V": {"on_each_member's_sign": {"agree": 5, "disagree": 0}, "on_each_pair's_order": {"agree": 8, "disagree": 0, "too_close_to_tell": 2}, "mean_difference": -9.88, "mean_absolute_difference_as_percent_of_the_mean_size": 9.5, "mean_absolute_difference_in_changes_between_members_as_percent_of_their_mean_size": 10.5}, "PBE0-D3(BJ) against ωB97M-V": {"on_each_member's_sign": {"agree": 5, "disagree": 0}, "on_each_pair's_order": {"agree": 8, "disagree": 0, "too_close_to_tell": 2}, "mean_difference": -15.1, "mean_absolute_difference_as_percent_of_the_mean_size": 14.5, "mean_absolute_difference_in_changes_between_members_as_percent_of_their_mean_size": 8.2}, "r²SCAN-D4 against ωB97M-V": {"on_each_member's_sign": {"agree": 5, "disagree": 0}, "on_each_pair's_order": {"agree": 8, "disagree": 0, "too_close_to_tell": 2}, "mean_difference": -16.1, "mean_absolute_difference_as_percent_of_the_mean_size": 15.5, "mean_absolute_difference_in_changes_between_members_as_percent_of_their_mean_size": 5.3}}}]}